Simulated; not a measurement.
{"formula": "La2Pt9In", "space_group": "Cmmm", "property": "Bader charges", "method": {"name": "r²SCAN, with Bader's analysis of the density", "program": "our DFT code", "known_error": "In our tests on over 100 crystals, our DFT code's and VASP's mean charges of an element differed by 0.01 e in the median, and by about 0.3 e at most, in perchlorates, where our DFT code's match a calculation with all the electrons."}, "notes": ["Sites are numbered by element in the order of the structure's list, and are given only where an element's atoms differ by 0.05 e or more.", "A Bader charge is not an oxidation state: in a salt it's usually smaller, and in an alloy it also counts how the atoms share the space.", "Our own script averages the atoms' charges, and gives any maximum of the density on a bond between two like atoms of a non-metal or metalloid to those atoms.", "Electrons between the atoms, as in an electride, count as an atom's unless the density has a maximum there.", "The values leave out spin–orbit coupling."], "values": {"mean_charges_e": {"La": 1.77, "Pt": -0.48, "In": 0.83}, "charges_of_unlike_sites_e": {"Pt1": -0.4, "Pt2": -0.4, "Pt3": -0.54, "Pt4": -0.52}, "mean_basin_volumes_Å3": {"La": 20.4, "Pt": 19.2, "In": 15.9}}, "structure": {"cell": {"a": 5.463, "b": 9.4, "c": 8.937}, "sites": [["La", "4k", 0, 0, 0.2286], ["Pt", "2b", 0.5, 0, 0], ["Pt", "4e", 0.25, 0.25, 0], ["Pt", "4f", 0.25, 0.25, 0.5], ["Pt", "8n", 0, 0.328, 0.2501], ["In", "2c", 0.5, 0, 0.5]], "relaxed_in": "r²SCAN", "starting_structure": "a guess, made by putting other elements into a known structure and scaling its cell"}, "ground_state": {"method": "r²SCAN", "program": "our DFT code", "energy_above_hull_meV_per_atom": 0, "magnetic_order": "none"}, "run_times": {"this_property": ["Our DFT code, r²SCAN single point with Bader charges (12 atoms, 384 k-points): 68 s on 4 vCPUs (Intel Xeon)."]}}